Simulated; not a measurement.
{"formula": "RaHfAs2", "space_group": "R-3m", "property": "plasma frequency and Fermi velocity", "method": {"name": "r²SCAN+rVV10", "program": "The DFT code and BoltzTraP2 26.3.1", "known_error": "In our tests on 28 metals, its plasma frequencies missed the measured ones by 13% in the median and were mostly too high, most of all in the magnets Fe and FeSn, at 1.7 and 2.6 times the measured."}, "notes": ["BoltzTraP2 interpolated the bands from 512 irreducible k-points. The sums over the Fermi surface are at 300 K, without spin–orbit coupling. The plasma frequency is Drude's, unscreened. All electrons are taken to have one mean free path λ, which isn't calculated. Correlations that make electrons heavier are left out.", "The remaining notes are on the crystal's structure and ground state.", "Nearly all the compounds of Ra from which the hull is built are copies of like elements' compounds, so a missing competing phase is likelier than usual."], "values": {"plasma_frequency_eV": 1.86, "rms_fermi_velocity_1e5_m_per_s": 5.22, "resistivity_times_mean_free_path_1e-16_ohm_m2": 76.2, "lowest_plasma_frequency_eV": 1.78, "highest_plasma_frequency_eV": 1.9, "resistivity_times_mean_free_path_along_best_axis_1e-16_ohm_m2": 72.5, "resistivity_times_mean_free_path_along_worst_axis_1e-16_ohm_m2": 84.8}, "structure": {"cell": {"a": 4.093, "c": 22.644}, "sites": [["Ra", "3a", 0, 0, 0], ["Hf", "3b", 0, 0, 0.5], ["As", "6c", 0, 0, 0.2302]], "relaxed_in": "r²SCAN+rVV10", "starting_structure": "a guess, made by putting other elements into another crystal's structure, with its cell estimated from like compounds, by learned potentials and a fit to DFT's volumes"}, "ground_state": {"method": "r²SCAN+rVV10", "program": "dft", "energy_above_hull_meV_per_atom": 24, "magnetic_order": "none"}, "notes_on_the_results": {"notes": ["The plasma frequency is 1.90 eV in the ab plane and 1.78 along c, with a root mean square of 1.86. On their own k-mesh, these sums have 0.13 states per eV and atom at the Fermi level.", "The resistivity times λ is 72.5 × 10⁻¹⁶ Ω m² in the ab plane and 84.8 along c, with a harmonic mean of 76.2."]}, "run_times": {"this_property": ["r²SCAN+rVV10 single point with band energies, 2 runs (4 atoms, 400 k-points): 24 s (bands at 80 k-points) and 31 s (bands at 213 k-points) on 4 vCPUs (Intel Xeon).", "r²SCAN+rVV10 single point with band energies, 3 runs (4 atoms, 400 k-points): from 9 s (bands at 320 k-points) to 17 s (bands at 512 k-points) on 16 vCPUs (Intel Xeon), summing to 40 s.", "BoltzTraP2, band interpolation and Boltzmann transport, 3 runs (4 atoms, 4 bands): from 4 s (80 irreducible k-points) to 4 s (512 irreducible k-points) on 4 vCPUs (Intel Xeon), summing to 12 s.", "Together these used 15 vCPU-minutes."]}}